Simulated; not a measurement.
{"material": "amorphous Mg₅₅Al₃₃Ti₇Si₅ oxide", "family": "silicate, aluminate and oxynitride glasses", "design": {"Al": 33, "Mg": 55, "Sr": 0, "La": 0, "Y": 0, "Sc": 0, "Ta": 0, "Ti": 7, "nitrogen": 0}, "nominal_atomic_percent": {"Mg": 24.07, "Al": 14.44, "Ti": 3.06, "Si": 2.19, "O": 56.24}, "method": "One small cell of this glass, which a learned potential quenched from the melt. r²SCAN in the DFT code relaxed the atoms without spin, in a cell whose volume the potential had set, and HSE06 was run on the result. A gap lies between a cell's highest filled and lowest empty levels at Γ, so tail and defect states count. The formation energy is from the elements' crystals and O₂ and N₂ molecules, with no correction. The quench is many orders of magnitude faster than any real melt's, and the glass has no hydrogen or pores, so a deposited film may be denser or lighter. This composition may crystallise or unmix when it is really melted.", "check_against_measurements": "None of these values has been checked against measurements.", "atoms_in_the_cell": {"Al": 12, "Mg": 20, "O": 46, "Si": 1, "Ti": 3}, "shows_crystalline_order": false, "formation_energy_ev_per_atom": -2.95, "r2scan_gap_ev": 3.324, "hse06_gap_ev": 4.52, "relaxation": {"converged": true, "steps": 7, "energy_change_ev": -0.14, "largest_force_left_ev_per_angstrom": 0.028}, "structure_from_the_learned_potential": {"cubic_cell_side_angstrom": 9.826, "positions_angstrom": {"Al": [[5.083, 1.149, 8.292], [0.673, 1.693, 7.296], [7.817, 5.149, 9.511], [8.255, 7.135, 5.09], [7.492, 2.87, 6.941], [8.814, 7.717, 0.522], [3.273, 4.367, 3.783], [3.515, 7.095, 1.194], [5.644, 4.678, 2.03], [7.964, 0.407, 2.04], [1.803, 9.009, 5.821], [1.902, 5.164, 9.319]], "Mg": [[8.679, 0.139, 5.362], [6.408, 2.354, 0.457], [5.721, 9.733, 5.847], [8.277, 0.609, 8.749], [2.826, 2.599, 8.863], [5.878, 7.774, 0.673], [8.267, 4.612, 3.942], [5.091, 5.587, 8.698], [7.037, 7.692, 7.509], [0.26, 7.383, 7.383], [3.831, 8.838, 3.777], [3.264, 1.499, 5.456], [0.595, 5.495, 2.058], [0.881, 9.407, 2.774], [0.598, 2.644, 4.401], [1.2, 6.697, 4.446], [3.747, 0.927, 1.764], [1.198, 9.111, 9.299], [3.99, 8.085, 7.578], [2.763, 4.338, 6.476]], "O": [[1.296, 5.676, 6.077], [2.189, 5.564, 3.242], [7.258, 8.576, 5.552], [6.902, 6.634, 9.158], [1.144, 1.19, 8.921], [1.315, 0.934, 5.793], [1.976, 8.481, 4.079], [8.627, 1.49, 0.733], [8.95, 8.525, 8.68], [8.837, 5.949, 0.892], [6.582, 1.708, 5.293], [8.361, 4.006, 8.236], [5.315, 6.608, 6.898], [3.341, 4.636, 8.426], [6.424, 1.28, 2.194], [0.427, 8.506, 1.16], [9.819, 3.466, 2.645], [0.042, 8.329, 5.642], [8.891, 3.597, 5.573], [4.442, 1.629, 0.056], [3.875, 1.87, 7.257], [2.455, 3.164, 4.759], [1.958, 8.442, 7.558], [4.995, 6.285, 1.886], [8.782, 1.384, 7.0], [4.275, 5.0, 5.132], [6.695, 1.893, 8.368], [1.503, 3.62, 0.334], [9.217, 6.35, 3.774], [4.398, 3.54, 2.675], [3.765, 9.165, 5.757], [6.809, 5.954, 4.733], [9.036, 0.496, 3.43], [1.733, 1.257, 2.019], [6.341, 4.313, 0.41], [1.213, 3.338, 7.316], [8.496, 6.352, 6.696], [6.796, 3.789, 3.063], [5.625, 9.334, 7.843], [4.245, 7.306, 9.399], [6.218, 4.15, 6.68], [0.508, 5.77, 8.486], [7.496, 8.706, 1.268], [3.841, 8.727, 1.835], [2.056, 6.281, 0.797], [4.336, 1.017, 3.779]], "Si": [[5.711, 5.424, 5.813]], "Ti": [[0.518, 2.359, 1.234], [9.691, 4.775, 6.953], [5.832, 2.237, 3.661]]}}, "structure_relaxed_by_dft": {"cubic_cell_side_angstrom": 9.826, "positions_angstrom": {"Al": [[5.083, 1.173, 8.268], [0.682, 1.681, 7.291], [7.811, 5.147, 9.545], [8.261, 7.118, 5.089], [7.541, 2.937, 6.996], [8.823, 7.731, 0.5], [3.258, 4.355, 3.771], [3.52, 7.11, 1.18], [5.61, 4.685, 2.047], [7.989, 0.395, 2.027], [1.798, 9.01, 5.812], [1.91, 5.156, 9.343]], "Mg": [[8.721, 0.112, 5.358], [6.412, 2.359, 0.464], [5.747, 9.713, 5.857], [8.267, 0.605, 8.749], [2.811, 2.586, 8.85], [5.901, 7.731, 0.656], [8.223, 4.625, 3.976], [5.083, 5.589, 8.666], [7.07, 7.659, 7.503], [0.266, 7.384, 7.389], [3.818, 8.858, 3.769], [3.259, 1.494, 5.444], [0.592, 5.529, 2.078], [0.897, 9.397, 2.753], [0.584, 2.708, 4.464], [1.191, 6.7, 4.471], [3.712, 0.969, 1.752], [1.234, 9.117, 9.281], [4.003, 8.098, 7.562], [2.79, 4.317, 6.48]], "O": [[1.309, 5.656, 6.088], [2.161, 5.558, 3.278], [7.283, 8.564, 5.572], [6.881, 6.597, 9.137], [1.201, 1.166, 8.878], [1.305, 0.932, 5.774], [1.975, 8.481, 4.081], [8.642, 1.49, 0.735], [8.931, 8.516, 8.657], [8.832, 5.974, 0.908], [6.536, 1.648, 5.212], [8.387, 4.008, 8.292], [5.305, 6.61, 6.883], [3.342, 4.615, 8.444], [6.441, 1.256, 2.19], [0.429, 8.526, 1.129], [9.803, 3.483, 2.683], [0.06, 8.301, 5.65], [8.865, 3.611, 5.604], [4.438, 1.621, 0.044], [3.872, 1.892, 7.242], [2.457, 3.162, 4.77], [1.98, 8.425, 7.539], [4.996, 6.306, 1.887], [8.783, 1.379, 7.004], [4.288, 4.975, 5.119], [6.696, 1.911, 8.373], [1.484, 3.611, 0.351], [9.223, 6.336, 3.782], [4.346, 3.544, 2.619], [3.787, 9.191, 5.736], [6.807, 5.97, 4.742], [9.044, 0.44, 3.42], [1.706, 1.273, 2.008], [6.344, 4.302, 0.452], [1.218, 3.327, 7.301], [8.527, 6.325, 6.689], [6.727, 3.795, 3.122], [5.629, 9.356, 7.832], [4.249, 7.322, 9.39], [6.228, 4.154, 6.687], [0.532, 5.779, 8.505], [7.49, 8.714, 1.232], [3.788, 8.752, 1.832], [2.065, 6.271, 0.817], [4.283, 1.049, 3.728]], "Si": [[5.708, 5.421, 5.811]], "Ti": [[0.502, 2.397, 1.279], [9.745, 4.798, 6.978], [5.814, 2.201, 3.637]]}}, "run_times": ["a learned potential's quench at 7 K/ps in LAMMPS, 4 melts to a run, 4 runs (400 to 402 atoms): 3,496 to 4,236 s each on 4 vCPUs (AMD EPYC).", "a learned potential's quench of 6 small cells in LAMMPS (80 atoms): 258 s on 4 vCPUs (AMD EPYC).", "r²SCAN relaxation, 6 runs (78 to 82 atoms): 31 to 88 s each on 16 vCPUs (AMD EPYC, Intel Xeon).", "r²SCAN single point, 6 runs (78 to 82 atoms): 6 to 10 s each on 16 vCPUs (AMD EPYC).", "HSE06 single point, 6 runs (78 to 82 atoms): 16 to 28 s each on 16 vCPUs (AMD EPYC)."]}